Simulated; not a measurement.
{"formula": "Cs2US3", "space_group": "C2/m", "property": "a calculation that gave no result", "of": {"calculation": "a calculation of field gradients", "settings": {"element": "S", "spin_orbit": false}}, "method": {"name": "a calculation of field gradients, for the crystal as relaxed in r²SCAN+rVV10", "program": "dft"}, "notes": ["The remaining notes are on the crystal's structure and ground state.", "A partly filled 5f shell has several states in r²SCAN, and a calculation can end in one that is up to 0.1 eV per atom above the lowest, with another gap and another ranking of the magnetic orders.", "The ground state's moments on uranium are the spins alone, without the orbital moments that spin–orbit coupling brings. The real moments on uranium, and their order, may be quite different, or they may vanish.", "r²SCAN puts the filled 5f levels of uranium too high and the empty ones too low, so the real gap may be much wider than r²SCAN's.", "With spin–orbit coupling a gap in r²SCAN+rVV10 is usually too narrow, so it needn't be nearer the real one than the gap without.", "r²SCAN+rVV10 can choose the wrong magnetic order, or give one to a crystal that really has none."], "structure": {"cell": {"a": 7.529, "b": 12.899, "c": 8.424, "beta": 107.53}, "sites": [["Cs", "2a", 0, 0, 0], ["Cs", "2d", 0, 0.5, 0.5], ["Cs", "4g", 0, 0.3523, 0], ["U", "4h", 0, 0.1685, 0.5], ["S", "4i", 0.1668, 0, 0.6846], ["S", "8j", 0.2382, 0.2002, 0.3056]], "relaxed_in": "r²SCAN+rVV10", "starting_structure": "a guess, made by putting other elements into another crystal's structure, and relaxing or resizing it with learned potentials"}, "ground_state": {"method": "r²SCAN+rVV10", "program": "dft", "energy_above_hull_meV_per_atom": 0, "magnetic_order": "antiferromagnetic"}, "notes_on_the_results": {"notes": ["The electrons settled in another state when they were calculated again."]}, "run_times": {"this_calculation": ["r²SCAN+rVV10 single point with electric field gradients, 2 runs (24 atoms, 48 k-points, spin-polarised): 68 s to 1.9 min each on 16 vCPUs."]}}